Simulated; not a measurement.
{"material": "YCu5", "structure_type": "space group P6/mmm", "space_group": "P6/mmm (191)", "method": "Plane-wave PAW DFT, on a perfect, fully ordered crystal. r²SCAN, PBEsol and RPBE each relaxed it at 0 K within its space group, and searched its primitive cell for a lower electronic or magnetic state. Each keeps its own lattice. The main method is r²SCAN, whose lattice and moments any further method takes, with no such search. Spin–orbit coupling is left out unless it's named. The values are thermal means at 295 K over the interpolated bands' Fermi surface, of both spins. ρλ is the resistivity times the mean free path if every state has the same path, and at equal specularity and reflection a lower one usually means that walls and grain boundaries cost less. Its mean is that of the mean conductivity. The ballistic conductance is per area of the named plane. Sheets are counted in the double-zone scheme where the space group sticks bands together. A separate HSE06 run did search for a lower state, and the doubts give its result. These values have no lab check of their own.", "conventional_cell_by_method": {"r²SCAN": {"a_A": 4.9943, "c_A": 4.0368}, "PBEsol": {"a_A": 4.9581, "c_A": 4.023}, "RPBE": {"a_A": 5.1052, "c_A": 4.1388}}, "primitive_cell_in_r²SCAN": {"vectors_A": [[4.9943, 0.0, 0.0], [-2.4971, 4.3252, 0.0], [0.0, 0.0, 4.0368]], "fractional_sites": [["Y", 0.0, 0.0, 0.0], ["Cu", 0.3333, 0.6667, 0.0], ["Cu", 0.6667, 0.3333, 0.0], ["Cu", 0.5, 0.0, 0.5], ["Cu", 0.0, 0.5, 0.5], ["Cu", 0.5, 0.5, 0.5]]}, "by_method": {"r²SCAN": {"rho_lambda_1e-16_ohm_m2": {"along a": 13.4, "along c": 6.11, "mean": 9.59}, "ballistic_conductance_1e15_S_m2": {"(0001)": 0.981, "(10-10)": 0.597, "(11-20)": 0.629, "(10-11)": 0.889, "mean over all planes": 0.782}, "area_of_both_spins_per_A2": 31.9, "mean_speed_1e5_m_s": 7.19, "states_per_eV_and_atom": 0.428}, "PBEsol": {"rho_lambda_1e-16_ohm_m2": {"along a": 13.3, "along c": 6.12, "mean": 9.56}, "ballistic_conductance_1e15_S_m2": {"(0001)": 0.979, "(10-10)": 0.603, "(11-20)": 0.634, "(10-11)": 0.889, "mean over all planes": 0.784}, "area_of_both_spins_per_A2": 32.0, "mean_speed_1e5_m_s": 6.57, "states_per_eV_and_atom": 0.485}, "RPBE": {"rho_lambda_1e-16_ohm_m2": {"along a": 14.0, "along c": 6.39, "mean": 10.0}, "ballistic_conductance_1e15_S_m2": {"(0001)": 0.939, "(10-10)": 0.573, "(11-20)": 0.604, "(10-11)": 0.849, "mean over all planes": 0.748}, "area_of_both_spins_per_A2": 30.5, "mean_speed_1e5_m_s": 6.68, "states_per_eV_and_atom": 0.472}, "r²SCAN with spin–orbit coupling": {"rho_lambda_1e-16_ohm_m2": {"along a": 13.6, "along c": 6.16, "mean": 9.71}, "ballistic_conductance_1e15_S_m2": {"(0001)": 0.972, "(10-10)": 0.589, "(11-20)": 0.621, "(10-11)": 0.879, "mean over all planes": 0.773}, "area_of_both_spins_per_A2": 31.5, "mean_speed_1e5_m_s": 7.15, "states_per_eV_and_atom": 0.426}, "LAK": {"rho_lambda_1e-16_ohm_m2": {"along a": 13.4, "along c": 6.12, "mean": 9.6}, "ballistic_conductance_1e15_S_m2": {"(0001)": 0.978, "(10-10)": 0.597, "(11-20)": 0.629, "(10-11)": 0.888, "mean over all planes": 0.781}, "area_of_both_spins_per_A2": 31.8, "mean_speed_1e5_m_s": 7.13, "states_per_eV_and_atom": 0.436}, "TASK": {"rho_lambda_1e-16_ohm_m2": {"along a": 13.7, "along c": 6.11, "mean": 9.68}, "ballistic_conductance_1e15_S_m2": {"(0001)": 0.98, "(10-10)": 0.589, "(11-20)": 0.62, "(10-11)": 0.883, "mean over all planes": 0.775}, "area_of_both_spins_per_A2": 31.6, "mean_speed_1e5_m_s": 7.97, "states_per_eV_and_atom": 0.38}, "HSE06": {"rho_lambda_1e-16_ohm_m2": {"along a": 13.4, "along c": 6.27, "mean": 9.7}, "ballistic_conductance_1e15_S_m2": {"(0001)": 0.961, "(10-10)": 0.599, "(11-20)": 0.631, "(10-11)": 0.875, "mean over all planes": 0.773}, "area_of_both_spins_per_A2": 31.5, "mean_speed_1e5_m_s": 8.76, "states_per_eV_and_atom": 0.346}}, "mean_rho_lambda": {"range_across_methods_as_percent_of_their_mean": 4.8, "over_copper's_in_the_same_functional": {"r²SCAN": 1.46, "PBEsol": 1.47, "RPBE": 1.45, "r²SCAN with spin–orbit coupling": 1.47, "LAK": 1.46, "TASK": 1.47, "HSE06": 1.47}}, "sheets_in_r²SCAN_at_0_K_with_at_least_1_percent_of_the_area": [{"copies": 1, "form": "open", "percent_of_the_area": 44.0, "mean_speed_1e5_m_s": 7.32}, {"copies": 1, "form": "open", "percent_of_the_area": 37.0, "mean_speed_1e5_m_s": 7.41}, {"copies": 6, "form": "closed, around electrons", "percent_of_the_area": 15.0, "mean_speed_1e5_m_s": 6.95}, {"copies": 2, "form": "closed, around electrons", "percent_of_the_area": 3.6, "mean_speed_1e5_m_s": 5.76}, {"copies": 12, "form": "closed, around holes", "percent_of_the_area": 1.0, "mean_speed_1e5_m_s": 4.07}], "percent_of_the_projected_states_within_0.1_eV_of_the_Fermi_level_in_r²SCAN": {"Y s": 3, "Y p": 2, "Y d": 27, "Cu s": 22, "Cu p": 17, "Cu d": 29}, "notes_on_the_results": {"doubts": ["In HSE06 the program warned of a possible lower state, with a gap or unpaired spins, though true metals can get that warning too. A search of the primitive cell found none."]}, "run_times": ["r²SCAN relaxation of the crystal, with a search for lower electronic states, in the DFT code (6 atoms): 47 s on 32 vCPUs (AMD EPYC).", "PBEsol relaxation of the crystal, with a search for lower electronic states, in the DFT code (6 atoms): 51 s on 32 vCPUs (AMD EPYC 9755).", "RPBE relaxation of the crystal, with a search for lower electronic states, in the DFT code (6 atoms): 37 s on 32 vCPUs (AMD EPYC).", "r²SCAN Fermi surface, in the DFT code (6 atoms): 19 s on 16 vCPUs (AMD EPYC 9755).", "PBEsol Fermi surface, in the DFT code (6 atoms): 22 s on 16 vCPUs (Intel Xeon).", "RPBE Fermi surface, in the DFT code (6 atoms): 30 s on 16 vCPUs (Intel Xeon).", "r²SCAN with spin–orbit coupling Fermi surface, in the DFT code (6 atoms): 46 s on 16 vCPUs (Intel Xeon 6975P-C).", "LAK Fermi surface, in the DFT code (6 atoms): 30 s on 16 vCPUs (Intel Xeon).", "TASK Fermi surface, in the DFT code (6 atoms): 20 s on 16 vCPUs (Intel Xeon Platinum 8488C).", "HSE06 Fermi surface, in the DFT code (6 atoms): 30 s on 16 vCPUs (AMD EPYC).", "HSE06 Fermi surface after a search for lower electronic states, in the DFT code (6 atoms): 344 s on 16 vCPUs (Intel Xeon)."]}